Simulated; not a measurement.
{"formula": "BaBi2F12", "space_group": "P-1", "property": "phonon spectrum", "method": {"name": "harmonic phonons by finite displacements in r²SCAN+rVV10", "program": "The DFT code for the forces and phonopy 4.13 for the interpolation, with our own scripts for the force constants and sums", "known_error": "In our tests of r²SCAN on insulators without moments, the highest optical frequency at Γ, without any longitudinal shift, was typically 1.3% from the measured one (91 crystals) and the entropy at 298 K 1.2% (62), with nine in ten within about 6 and 4%, but one soft polar mode was 30% too low."}, "notes": ["The force constants are from frozen waves at 8 distinct wavevectors, on a superlattice that is at least 9 Å across.", "The LO–TO splitting is from Born charges and ε∞ found by perturbation theory with r²SCAN.", "The optical frequencies at Γ are without the shift of the longitudinal modes.", "The sums over the modes are given whether or not the crystal survives to each temperature, and leave out anharmonicity and thermal expansion.", "An instability between the calculated wavevectors could be missed, as could a weak one to a uniform strain.", "The Debye temperature is that of a Debye spectrum with the same mean frequency, and can lie far from the usual one, which rests on the sound waves.", "The dispersion's lines are in the reciprocal axes of the conventional cell, and run from Γ up to the wave that doubles the primitive cell. A point with * is interpolated, which is least sure for the lowest branches, and can make a real mode imaginary. At ζ = 0 the longitudinal modes have their shift for that direction. On a superlattice under 10 Å across, a low mode with * can be off by half or more, as one was in our test of HfVGe.", "Wavevectors q are in the reciprocal axes of the conventional cell.", "The vibrations are calculated without spin–orbit coupling, which can shift them with such heavy atoms.", "The remaining notes are on the crystal's structure and ground state.", "The gap of a halide in r²SCAN+rVV10 is typically 25 to 35% too narrow, by our tests."], "caution": "Some of these results are doubtful; see the notes after them.", "structure": {"cell": {"a": 4.957, "b": 4.97, "c": 9.002, "alpha": 102.12, "beta": 91.42, "gamma": 97.22}, "sites": [["Ba", "1a", 0, 0, 0], ["Bi", "2i", 0.4047, 0.3083, 0.7122], ["F", "2i", 0.1116, 0.4605, 0.8519], ["F", "2i", 0.1667, 0.9466, 0.7056], ["F", "2i", 0.2351, 0.406, 0.5352], ["F", "2i", 0.2933, 0.8642, 0.3908], ["F", "2i", 0.3693, 0.3193, 0.2177], ["F", "2i", 0.4555, 0.7808, 0.0888]], "relaxed_in": "r²SCAN+rVV10", "starting_structure": "a guess, made by putting other elements into another crystal's structure, and relaxing or resizing it with learned potentials"}, "values": {"has_imaginary_modes": false, "highest_frequency_cm-1": 617, "optical_frequencies_at_gamma_cm-1": [54, 63, 70, 78, 84, 90, 106, 107, 118, 134, 135, 146, 154, 156, 166, 172, 179, 186, 187, 197, 199, 206, 215, 234, 240, 257, 265, 267, 270, 278, 452, 463, 474, 487, 534, 538, 539, 550, 584, 584, 599, 608], "highest_longitudinal_frequency_at_gamma_cm-1": 617, "frequencies_at_zone_boundary_cm-1": {"q = (0, 0, 1/2)": [24, 29, 35, 40, 49, 67, 80, 87, 105, 106, 111, 117, 125, 137, 146, 150, 161, 170, 174, 184, 185, 193, 202, 203, 212, 219, 235, 245, 262, 268, 271, 278, 278, 452, 463, 484, 488, 538, 539, 548, 550, 584, 586, 608, 613], "q = (1/2, 0, 1/2)": [36, 48, 54, 58, 68, 72, 74, 90, 95, 98, 106, 115, 119, 125, 139, 152, 156, 157, 163, 188, 190, 194, 198, 205, 224, 226, 240, 246, 252, 261, 269, 273, 286, 458, 470, 473, 489, 531, 538, 547, 555, 589, 593, 596, 612], "q = (0, 1/2, 1/2)": [45, 51, 53, 57, 64, 73, 76, 88, 99, 105, 112, 117, 117, 119, 132, 151, 155, 161, 171, 184, 188, 190, 198, 213, 217, 231, 236, 245, 256, 260, 263, 278, 286, 452, 460, 482, 488, 537, 539, 552, 562, 583, 587, 597, 611], "q = (1/2, 0, 0)": [46, 47, 55, 60, 65, 70, 72, 86, 92, 105, 106, 116, 121, 127, 146, 150, 153, 158, 163, 179, 186, 194, 203, 206, 221, 231, 239, 242, 253, 263, 270, 272, 285, 458, 469, 474, 489, 531, 537, 547, 555, 587, 593, 596, 613], "q = (0, 1/2, 0)": [46, 53, 54, 58, 64, 72, 74, 88, 93, 98, 113, 116, 119, 125, 137, 154, 156, 162, 170, 180, 185, 193, 195, 213, 213, 237, 241, 246, 246, 262, 266, 277, 285, 452, 460, 483, 489, 537, 538, 551, 565, 584, 587, 597, 609], "q = (1/2, 1/2, 0)": [49, 54, 61, 72, 75, 78, 83, 89, 94, 101, 103, 110, 118, 119, 134, 150, 153, 162, 162, 166, 170, 200, 202, 222, 228, 233, 240, 244, 250, 256, 272, 272, 285, 452, 479, 488, 488, 540, 541, 543, 544, 587, 589, 599, 607], "q = (1/2, 1/2, 1/2)": [50, 54, 60, 71, 75, 77, 81, 90, 90, 95, 104, 114, 118, 129, 131, 146, 159, 161, 162, 166, 168, 199, 203, 222, 225, 232, 241, 242, 252, 257, 272, 273, 284, 451, 478, 488, 488, 536, 542, 544, 545, 587, 589, 599, 607]}, "dispersion_cm-1": {"(ζ, 0, 0)": {"ζ = 0": [0, 0, 0, 54, 63, 74, 78, 85, 96, 107, 112, 122, 134, 135, 146, 155, 156, 166, 172, 185, 187, 196, 197, 199, 215, 218, 234, 242, 265, 266, 270, 277, 278, 463, 464, 474, 487, 534, 539, 550, 550, 584, 593, 608, 608], "ζ = 1/4*": [28, 31, 44, 59, 60, 71, 74, 89, 98, 103, 114, 120, 121, 129, 148, 149, 155, 162, 173, 181, 185, 194, 198, 205, 220, 221, 232, 249, 259, 264, 269, 273, 283, 459, 468, 474, 487, 532, 542, 544, 554, 585, 593, 601, 612], "ζ = 1/2": [46, 47, 55, 60, 65, 70, 72, 86, 92, 105, 106, 116, 121, 127, 146, 150, 153, 158, 163, 179, 186, 194, 203, 206, 221, 231, 239, 242, 253, 263, 270, 272, 285, 458, 469, 474, 489, 531, 537, 547, 555, 587, 593, 596, 613]}, "(0, ζ, 0)": {"ζ = 0": [0, 0, 0, 54, 63, 71, 78, 90, 98, 107, 112, 119, 134, 135, 146, 155, 156, 168, 172, 179, 187, 191, 197, 206, 215, 218, 234, 250, 265, 265, 270, 271, 278, 456, 463, 474, 487, 534, 539, 550, 569, 584, 589, 603, 608], "ζ = 1/4*": [29, 30, 47, 58, 63, 70, 75, 89, 98, 108, 113, 115, 123, 130, 138, 149, 160, 168, 174, 178, 184, 192, 198, 208, 214, 226, 235, 248, 259, 262, 269, 274, 282, 455, 458, 480, 487, 535, 544, 546, 567, 584, 588, 599, 609], "ζ = 1/2": [46, 53, 54, 58, 64, 72, 74, 88, 93, 98, 113, 116, 119, 125, 137, 154, 156, 162, 170, 180, 185, 193, 195, 213, 213, 237, 241, 246, 246, 262, 266, 277, 285, 452, 460, 483, 489, 537, 538, 551, 565, 584, 587, 597, 609]}, "(0, 0, ζ)": {"ζ = 0": [0, 0, 0, 54, 63, 71, 78, 86, 90, 107, 113, 124, 134, 136, 146, 156, 157, 166, 172, 180, 187, 196, 197, 200, 215, 227, 234, 240, 265, 265, 270, 278, 280, 452, 463, 486, 487, 538, 539, 549, 550, 584, 586, 608, 613], "ζ = 1/4*": [15, 17, 26, 46, 56, 73, 77, 87, 94, 109, 113, 121, 128, 139, 147, 149, 160, 170, 173, 179, 188, 193, 199, 202, 214, 223, 235, 243, 262, 267, 270, 277, 279, 452, 463, 485, 488, 538, 539, 548, 550, 584, 586, 608, 613], "ζ = 1/2": [24, 29, 35, 40, 49, 67, 80, 87, 105, 106, 111, 117, 125, 137, 146, 150, 161, 170, 174, 184, 185, 193, 202, 203, 212, 219, 235, 245, 262, 268, 271, 278, 278, 452, 463, 484, 488, 538, 539, 548, 550, 584, 586, 608, 613]}}, "density_of_states": {"bin_width_cm-1": 40, "percent_of_modes": [2, 12, 14, 10, 12, 10, 12, 2, 0, 0, 0, 5, 4, 8, 7, 3]}, "mean_frequency_cm-1": 258, "mean_frequency_by_element_cm-1": {"Ba": 92, "Bi": 152, "F": 290}, "debye_temperature_of_the_mean_frequency_K": 496, "widest_gap_cm-1": 156, "branch_groups": [{"branches": 33, "range_cm-1": [0, 294], "kinetic_energy_percent": {"F": 75, "Bi": 16}}, {"branches": 4, "range_cm-1": [450, 491], "kinetic_energy_percent": {"F": 97}}, {"branches": 8, "range_cm-1": [530, 617], "kinetic_energy_percent": {"F": 92}}], "zero_point_energy_meV_per_atom": 48.1, "vibrational_free_energy_meV_per_atom": {"50 K": 47, "100 K": 44, "200 K": 28, "298 K": 3, "600 K": -113, "1000 K": -325}, "vibrational_entropy_J_per_K_mol_atoms": {"50 K": 3.6, "100 K": 9.9, "200 K": 20.5, "298 K": 28.5, "600 K": 44.4, "1000 K": 56.7}, "isochoric_heat_capacity_J_per_K_mol_atoms": {"50 K": 6.1, "100 K": 12.2, "200 K": 18.4, "298 K": 21.2, "600 K": 23.8, "1000 K": 24.5}, "isochoric_specific_heat_at_298_K_J_per_g_K": 0.406, "mean_on_site_force_constant_N_per_m": {"Ba": 84, "Bi": 645, "F": 129}, "rms_displacement_along_one_axis_at_298_K_Å": {"Ba": 0.114, "Bi": 0.103, "F": 0.14}, "rms_displacement_along_one_axis_at_0_K_Å": {"Ba": 0.041, "Bi": 0.034, "F": 0.069}, "rms_displacement_by_axis_at_298_K_Å": {"Ba": {"a": 0.115, "b": 0.11, "c": 0.116}, "Bi": {"a": 0.106, "b": 0.101, "c": 0.1}, "F": {"a": 0.143, "b": 0.138, "c": 0.139}}}, "ground_state": {"method": "r²SCAN+rVV10", "program": "dft", "energy_above_hull_meV_per_atom": 0, "magnetic_order": "none"}, "notes_on_the_results": {"notes": ["The zone's boundary is listed only where a wave doubles the cell. The softest mode there has 50% of its kinetic energy on Bi, 28% on F and 22% on Ba, and moves the atoms mostly along a. F moves furthest.", "The displacements are rough, since they rest on long waves that slide layers, chains or molecules past one another.", "The remaining notes are on the crystal's structure and ground state.", "Learned potentials relaxed some other structures of this formula and put them higher, and DFT didn't calculate them, so one may still be lower."]}, "run_times": {"this_property": ["r²SCAN+rVV10 single point, 217 runs: from 7 s (15 atoms, 96 k-points) to 24 s (30 atoms, 48 k-points) on 16 vCPUs (AMD EPYC), summing to 58 min.", "r²SCAN DFPT permittivity and Born charges with their ground state (15 atoms, 48 k-points, further k-points of its own for the field's response): 15 s on 16 vCPUs (AMD EPYC).", "phonopy, phonon spectrum and thermal properties from given force constants (15 atoms): 7 s on 4 vCPUs (AMD EPYC).", "phonopy, phonon density of states from given force constants (15 atoms): 4 s on 4 vCPUs (AMD EPYC).", "phonopy, phonon dispersion from given force constants (15 atoms): 2 s on 4 vCPUs (AMD EPYC).", "Together these used 16 vCPU-hours."]}}